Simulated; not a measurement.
{"formula": "Sc8NiAu2", "space_group": "C2/m", "property": "plasma frequency and Fermi velocity", "method": {"name": "r²SCAN", "program": "The DFT code and BoltzTraP2 26.3.1", "known_error": "In our tests on 28 metals, its plasma frequencies missed the measured ones by 13% in the median and were mostly too high, most of all in the magnets Fe and FeSn, at 1.7 and 2.6 times the measured."}, "notes": ["BoltzTraP2 interpolated the bands from 2185 irreducible k-points. The sums over the Fermi surface are at 300 K, without spin–orbit coupling. The plasma frequency is Drude's, unscreened. All electrons are taken to have one mean free path λ, which isn't calculated. Correlations that make electrons heavier are left out.", "These are the figures of the magnetic order that is given, and can change much with that order.", "The remaining notes are on the crystal's structure and ground state.", "r²SCAN can give a metal moments that are too large, or that the real one lacks, and can choose the wrong order."], "caution": "The crystal's structure or ground state is in some doubt; see the notes after the results.", "values": {"plasma_frequency_eV": 1.05, "rms_fermi_velocity_1e5_m_per_s": 1.46, "resistivity_times_mean_free_path_1e-16_ohm_m2": 71.8, "lowest_plasma_frequency_eV": 0.9, "highest_plasma_frequency_eV": 1.13, "resistivity_times_mean_free_path_along_best_axis_1e-16_ohm_m2": 65.6, "resistivity_times_mean_free_path_along_worst_axis_1e-16_ohm_m2": 88.3, "spin_polarisation_of_current_percent": 71}, "structure": {"cell": {"a": 16.003, "b": 4.784, "c": 6.355, "beta": 108.24}, "sites": [["Sc", "4i", 0.0923, 0, 0.4407], ["Sc", "4i", 0.1595, 0, 0.9612], ["Sc", "4i", 0.3006, 0, 0.7033], ["Sc", "4i", 0.4747, 0, 0.2143], ["Ni", "2a", 0, 0, 0], ["Au", "4i", 0.3162, 0, 0.2926]], "relaxed_in": "r²SCAN", "starting_structure": "a guess, made by putting other elements into a known structure and scaling its cell"}, "ground_state": {"method": "r²SCAN", "program": "dft", "energy_above_hull_meV_per_atom": 28, "magnetic_order": "ferromagnetic", "kind_of_order_is_decided_in_this_method": false}, "notes_on_the_results": {"notes": ["The plasma frequency is 1.13 eV along b, 1.11 at 6° from a and 0.90 at 6° from the normal to the ab plane, with a root mean square of 1.05.", "The resistivity times λ is 65.6 × 10⁻¹⁶ Ω m² along b, 65.7 at 12° from a and 88.3 at 12° from the normal to the ab plane, with a harmonic mean of 71.8.", "The mean plasma frequency is 0.97 eV for the majority spin and 0.40 eV for the minority spin, which add in squares. In these sums the two spins have 0.38 and 0.03 states per eV and atom, with root-mean-square velocities of 1.41 and 1.95 × 10⁵ m/s. With one relaxation time, the current's spin polarisation is 71%, in favour of the majority spin.", "The remaining notes are on the crystal's structure and ground state.", "The magnetic order is undecided, since the lowest states are too close to rank with confidence."]}, "run_times": {"this_property": ["r²SCAN single point with band energies, 11 runs (11 atoms, 432 k-points, spin-polarised): from 34 s (bands at 352 k-points) to 2.3 min (bands at 320 k-points) on 16 vCPUs, summing to 16 min.", "BoltzTraP2, band interpolation and Boltzmann transport, 4 runs (11 atoms): from 4 s (15 bands, 104 irreducible k-points) to 22 s (16 bands, 2,185 irreducible k-points) on 4 vCPUs (Intel Xeon), summing to 35 s.", "Together these used 4.2 vCPU-hours."]}}